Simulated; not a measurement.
{"property": "migration barrier, by several methods", "host": "GaP", "host_structure": "zinc-blende", "defect": "interstitial Zr", "charge": 0, "unpaired_electrons": 2, "definition": "The highest point of the lowest path that was found on which the guest can travel without end in at least one direction, counted from the defect's lowest form (a form is a relaxed local minimum), at a fixed charge and spin. As for diffusion in equilibrium, the path needn't pass through that form, though a guest that starts there has to get out of it first. The guest may take a host atom's site while that atom stays beside it (within 3.3 Å for the lowest form, unless the path has a lower one, and about 4.7 Å on the way, or 0.3 Å more in the larger cell). It leaves out the energy to form the defect, and any trapping at others. That path is r²SCAN's, for travel in all three dimensions. A rough first look in r²SCAN tried the charges +4, +3, +2, +1 and 0. This one was taken as the lowest of those over part of the gap. It needn't be the stable one at a given Fermi level.", "in_every_method": "The structures are r²SCAN's, in fixed supercells on the host's r²SCAN lattice, and the other methods' values are at those. A method shares the doubts of those that it builds on. There is no zero-point, thermal or spin–orbit term, and the two functionals have no added dispersion term. The number of unpaired electrons is held.", "check_against_measurements": "The measured barriers were of guests and vacancies, mostly in silicon, all under 2.1 eV, and none of a halogen. RPA+ and CCSD(T) came no nearer than r²SCAN. The search can miss a lower form or path, which no later method would mend, and a measured barrier can include trapping or be along a harder direction.", "methods": [{"method": "r²SCAN", "program": "dft", "how": "Plane-wave PAW DFT, on the host's r²SCAN lattice, with the supercell fixed and all atoms free. Forms were relaxed from many starts and joined by climbing-image elastic bands, in r²SCAN at 420 eV, in 64 sites with 2×2×2 k-points. The search then went on from its low forms and hops in 216 sites with one mean-value k-point. In all it took 204 relaxations and 165 bands in r²SCAN. r²SCAN's barrier is from single points on the deciding structures, at 520 eV with 2×2×2 k-points. Those runs were made earlier, and aren't among the times below.", "known_error": "It missed 20 measured barriers in covalent semiconductors by 0.11 eV on average (at worst 0.75 too low).", "barrier_eV": 1.48}, {"method": "HSE06", "program": "dft", "how": "r²SCAN's value, plus the change from r²SCAN to HSE06 in self-consistent single points, in 64 sites at 520 eV with 2×2×2 k-points.", "known_error": "It missed 20 measured barriers in covalent semiconductors by 0.14 eV on average (at worst 0.76 too low).", "barrier_eV": 1.53}, {"method": "RPA+ on r²SCAN's orbitals", "program": "dft", "how": "r²SCAN's value, plus the change from r²SCAN to exact exchange with random-phase correlation and a local short-range correction, evaluated once on r²SCAN's orbitals. That is for the whole cell of 64 sites at 500 eV, without the cores' correlation, at the one k-point (½, ½, 0).", "known_error": "It missed 19 measured barriers in covalent semiconductors by 0.11 eV on average (at worst 0.78 too low). Another k-point moved its change by up to 0.24 eV in a test with a small gap, and by 0.03 or less in four others.", "doubts": ["Some of these results are doubtful; see the notes after them."], "barrier_eV": 1.57, "each_run_with_its_scf": ["48.7 minutes on 32 vCPUs, with 26 GiB", "32.8 minutes on 32 vCPUs, with 25 GiB"], "notes_on_the_results": {"doubts": ["r²SCAN's gap at that k-point is only 0.49 eV in one structure, and the RPA is unsure at small gaps."]}}, {"method": "RPA+ on HSE06's orbitals", "program": "dft", "how": "HSE06's value, plus the change from HSE06 to exact exchange with random-phase correlation and a local short-range correction, evaluated once on HSE06's orbitals. That is for the whole cell of 64 sites at 500 eV, without the cores' correlation, at the one k-point (½, ½, 0).", "known_error": "It missed 20 measured barriers in covalent semiconductors by 0.11 eV on average (at worst 0.77 too low). Other k-points moved its change by up to 0.05 eV in five hops in Si and Ge.", "barrier_eV": 1.55, "each_run_with_its_scf": ["58.3 minutes on 32 vCPUs, with 35 GiB", "51.4 minutes on 32 vCPUs, with 35 GiB"]}, {"method": "CCSD(T) embedded in RPA+", "program": "dft", "how": "The value in RPA+ on HSE06's orbitals, plus the change when coupled cluster with singles, doubles and perturbative triples replaces it for a region around the defect, in the same cell and at the same k-point. It keeps about 8 to 11 virtual natural orbitals for each occupied one, with an MP2 correction for more. The rest of the crystal stays in RPA+.", "known_error": "It missed 20 measured barriers in covalent semiconductors by 0.11 eV on average (at worst 0.73 too low). A larger region or more virtual orbitals moved it by up to 0.03 eV in five simple closed-shell hops.", "why_null": "It wasn't run, since a region of whole shells, with all the nearest neighbours of the atoms that change, would have over about 33 occupied orbitals, the limit that was set for these machines' memory.", "barrier_eV": null}], "structures": {"about": "r²SCAN's places in the smaller cell, in Å, of the atoms near the change, at the minimum and then at the saddle, where like atoms are paired by nearness. The saddle needn't lie beside the minimum, so the arrows needn't show a single hop, and an atom's periodic image may be nearer to the guest than the place that is shown.", "unit_cell_ang": [[5.451, 0.0, 0.0], [0.0, 5.451, 0.0], [0.0, 0.0, 5.451]], "supercell_ang": [[0.0, 0.0, 10.902], [10.902, 0.0, 0.0], [0.0, 10.902, 0.0]], "atoms": ["Zr 0.00 0.00 0.00 → 0.77 0.57 -0.89", "Ga 1.45 1.45 -1.45 → 2.45 2.42 -0.17", "P 2.75 2.75 -2.75 → 2.54 2.55 -2.66", "P -0.10 -0.10 -2.79 → -0.24 -0.20 -3.02", "P 2.79 -0.10 0.10 → 2.93 -0.20 0.21", "P -0.10 2.79 0.10 → -0.16 2.80 0.13", "Ga 4.07 4.07 -1.30 → 4.04 4.06 -1.41", "Ga -1.53 1.51 1.53 → -1.42 1.34 1.42", "Ga -1.53 -1.53 -1.51 → -1.50 -1.45 -1.45", "Ga 1.51 -1.53 1.53 → 1.38 -1.45 1.51", "Ga 1.33 4.07 1.42 → 1.29 4.15 1.48", "Ga 4.07 1.32 1.42 → 4.21 1.32 1.52", "P -0.03 -0.04 2.77 → -0.03 -0.03 2.77", "P -0.04 -2.77 0.03 → -0.01 -2.66 -0.01", "P -2.77 -0.04 0.03 → -2.74 -0.03 0.00", "P 2.69 2.69 2.76 → 2.70 2.70 2.79", "P 5.42 2.68 0.04 → 5.46 2.72 0.03", "P 2.68 5.42 0.04 → 2.69 5.45 0.03"]}, "run_times": ["r²SCAN single point, in the DFT code, 2 runs (65 atoms): 68 to 80 s each on 16 vCPUs (Intel Xeon).", "HSE06 single point, in the DFT code, 2 runs (65 atoms): 524 to 896 s each on 16 vCPUs (Intel Xeon).", "RPA+ single point on r²SCAN's orbitals, in the DFT code, 2 runs (65 atoms): 1,968 to 2,922 s each on 32 vCPUs (Intel Xeon).", "RPA+ single point on HSE06's orbitals, in the DFT code, 2 runs (65 atoms): 3,087 to 3,498 s each on 32 vCPUs (Intel Xeon)."]}